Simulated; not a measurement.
{"reaction": "Rh(Me-amd)(CO) + N2O → RhO(Me-amd)(CO) + N2", "what": "Oxidation in the gas: N2O gives its O to the metal.", "abbreviations": {"Me-amd": "N,N'-dimethylacetamidinate, C4H9N2"}, "about": "One reaction of two uncharged molecules in the gas. The first is a precursor for atomic layer or chemical vapour deposition, a fragment of one or the product of its earlier exchanges, and the other a co-reactant, etchant, by-product or radical that it may meet. Such reactions run where doses overlap, and are only analogues of those on a surface. The reaction was listed by rule, so the same pair may react faster in another way, and its molecules may never have been made. Each is taken as a monomer, though some, such as BH3 and many of Al's, dimerise. Formulas show which atoms are joined, and no multiple bonds.", "method": {"program": "PySCF 2.15.1, in Gaussian basis sets with density fitting. Elements beyond Kr have scalar-relativistic core potentials, and lighter ones no relativity.", "search": "The learned potential OrbMol-v2 searched each molecule's shapes, conformers and spins. It sought the path from random guesses with the bonds half made, and by drawing the free molecules together, and followed each saddle down on both sides. Isomers of one complex are taken to interconvert freely.", "structures": "The lowest few forms of each molecule and the lowest path's saddles were relaxed in ωB97X-D3(BJ), in def2-TZVP with def2-SVP on C and H. So were that path's intermediates, and the reactants' complex and the deepest one where the potential binds them by over 34 kJ/mol, in one whole spin. That functional also gave the harmonic vibrations (by finite differences), the dipoles, the Mayer bond orders and the Hirshfeld charges, whose free atoms are spherical, spin-restricted Hartree–Fock ones.", "energies": "Single points on those structures in def2-TZVPD, with no counterpoise correction. ωB97M-V is the main method, and each molecule has the spin that is lowest in it. Open shells are unrestricted, and so is a singlet saddle, pair's complex or molecule with a partly filled d shell, where ωB97X-D3(BJ) finds that lower. Those states were tested for stability only in that functional, from which the others start. The d⁰ molecules of Cr, Ru and Os were tested too, unless a doubt says otherwise, but are taken as open shells only where all four functionals prefer that by 8 kJ/mol or more, since exact exchange favours it. Other singlet molecules are restricted and untested. r²SCAN has no exact exchange, and usually puts barriers too low. Spin–orbit coupling is left out, but for the levels of free O, OH and halogen atoms, which are from separate first-order PBE0 runs in our DFT code.", "thermal_terms": "Ideal gases at 1 bar, of rigid rotors with unscaled harmonic vibrations, each in one conformer. The entropy of modes under about 100 cm⁻¹ is damped by Grimme's formula. All the methods share these terms."}, "known_errors": ["Against measurements on small molecules, ωB97M-V missed three of our five marks. Its reaction enthalpies are off by 7 kJ/mol on average (8%) in 27 cases with no transition metal, which passed, and by 20 (24%) in 14 with one, which missed. Its 16 rates of abstraction are off threefold on average, which passed. Its 12 other rates are off twentyfold, and their changes between like cases by 106%, which missed. The worst are its only two of transition metals: Ti(NMe2)4 with NH3 is ten million times too slow, for no known reason, and Fe(CO)4 with H2, which changes spin, 20,000 times too fast. Its 20 activation energies are off by 7 kJ/mol (42%), which missed. In that order CCSD(T), which lacks that Ti case, is off by 6%, 16%, elevenfold, eightfold and 21%. Four more cases have no calculated rate. Nearly all the rates are of silanes and germanes, and none is of Mo, W, Ru, Rh or Ir, nor of an exchange between centres, a silylation, an addition to an oxo or a transfer of O.", "In 47 random cases with a rate, most of them small, a separate search from other random starts gave one over ten times higher in 1 (2%), by 300,000 times, and over ten times lower in 2.", "DFT refines only the potential's lowest saddle for a stage, unless that fails. "], "molecules": {"Rh(Me-amd)(CO)": {"spin": "singlet", "charges_e": ["Rh +0.21"], "dipole_D": 3.71, "symmetry_number": 1}, "N2O": {"spin": "singlet", "reacting_bonds": ["N–O 1.18 Å, order 1.74"], "charges_e": ["N +0.22"], "dipole_D": 0.16, "symmetry_number": 1}, "RhO(Me-amd)(CO)": {"spin": "triplet", "other_spins_over_it_kJ_mol": {"singlet, as one determinant that mixes spins (⟨S²⟩ is 1.01 in ωB97M-V), so the pure spin's gap can be twice this": {"ωB97M-V": 26.1, "PW6B95-D3(BJ)": 25.5, "PBE0-D3(BJ)": 24.3, "r²SCAN-D4": 25.2}}, "reacting_bonds": ["Rh–O 1.77 Å, order 1.39"], "charges_e": ["Rh +0.38"], "dipole_D": 4.67, "symmetry_number": 1}, "N2": {"spin": "singlet", "dipole_D": 0.0, "symmetry_number": 2}}, "reaction_enthalpy_at_298_K_kJ_mol": {"ωB97M-V": -149.8, "PW6B95-D3(BJ)": -132.6, "PBE0-D3(BJ)": -122.2, "r²SCAN-D4": -148.4, "range": "27.6 kJ/mol, 20% of their mean size", "signs": "agree"}, "of_which_zero_point_kJ_mol": -10.5, "reaction_entropy_at_298_K_J_mol_K": 9.9, "ωB97M-V_reaction_free_energy_at_1_bar_kJ_mol": {"100 °C": -153.1, "200 °C": -153.8, "300 °C": -154.5, "400 °C": -155.3}, "doubts": ["N2O's saddles are easily missed. In 49 such reactions of carbonyls, half as many tries again raised three rates (6%) by two to six powers of ten, so a far faster path may exist.", "Some of these results are doubtful; see the notes after them."], "notes_on_the_results": {"doubts": ["The rate is the singlet path's, which the products in their lowest spins can reach only by a change of spin. That crossing wasn't calculated, and can make it far slower, unless they can first form in that spin at little cost."]}, "run_times": ["search over shapes, conformers and spins, with the learned potential OrbMol-v2, 4 runs (2 to 19 atoms): 12 to 146 s each on 4 vCPUs (AMD EPYC, Intel Xeon).", "ωB97X-D3(BJ) relaxations and vibrations, and single points in four functionals, in PySCF, 2 runs (18 to 19 atoms): 2,462 to 7,421 s each on 8 vCPUs (AMD EPYC).", "ωB97X-D3(BJ) relaxations and vibrations, and single points in four functionals, in PySCF, 2 runs (2 to 3 atoms): 9 to 39 s each on 4 vCPUs (AMD EPYC).", "search for a reaction's path, with the learned potential OrbMol-v2, 6 runs (21 atoms): 1,117 to 2,497 s each on 16 vCPUs (AMD EPYC, Intel Xeon).", "ωB97X-D3(BJ) saddle search and vibrations, and single points in four functionals, in PySCF, 3 runs (21 atoms): 3,004 to 9,015 s each on 16 vCPUs (AMD EPYC).", "ωB97X-D3(BJ) relaxation of a complex, its vibrations, and single points in four functionals, in PySCF (21 atoms): 2,405 s on 16 vCPUs (AMD EPYC)."]}